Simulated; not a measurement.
{"reaction": "Ir(EtCp)(chd) + OH → Ir(cyclo[C(CHCH3)CHCHCHCH])(chd) + H2O", "what": "Abstraction in the gas: OH takes H from C.", "abbreviations": {"EtCp": "ethylcyclopentadienyl, C7H9", "chd": "1,3-cyclohexadiene, C6H8"}, "about": "One reaction of two uncharged molecules in the gas. The first is a precursor for atomic layer or chemical vapour deposition, a fragment of one or the product of its earlier exchanges, and the other a co-reactant, etchant, by-product or radical that it may meet. Such reactions run where doses overlap, and are only analogues of those on a surface. The reaction was listed by rule, so the same pair may react faster in another way, and its molecules may never have been made. Each is taken as a monomer, though some, such as BH3 and many of Al's, dimerise. Formulas show which atoms are joined, and no multiple bonds.", "method": {"program": "PySCF 2.15.1, in Gaussian basis sets with density fitting. Elements beyond Kr have scalar-relativistic core potentials, and lighter ones no relativity.", "search": "The learned potential OrbMol-v2 searched each molecule's shapes, conformers and spins. It sought the path from random guesses with the bonds half made, and by drawing the free molecules together, and followed each saddle down on both sides. Isomers of one complex are taken to interconvert freely.", "structures": "The lowest few forms of each molecule and the lowest path's saddles were relaxed in ωB97X-D3(BJ), in def2-TZVP with def2-SVP on C and H. So were that path's intermediates, and the reactants' complex and the deepest one where the potential binds them by over 34 kJ/mol, in one whole spin. That functional also gave the harmonic vibrations (by finite differences), the dipoles, the Mayer bond orders and the Hirshfeld charges, whose free atoms are spherical, spin-restricted Hartree–Fock ones.", "energies": "Single points on those structures in def2-TZVPD, with no counterpoise correction. ωB97M-V is the main method, and each molecule has the spin that is lowest in it. Open shells are unrestricted, and so is a singlet saddle, pair's complex or molecule with a partly filled d shell, where ωB97X-D3(BJ) finds that lower. Those states were tested for stability only in that functional, from which the others start. The d⁰ molecules of Cr, Ru and Os were tested too, unless a doubt says otherwise, but are taken as open shells only where all four functionals prefer that by 8 kJ/mol or more, since exact exchange favours it. Other singlet molecules are restricted and untested. r²SCAN has no exact exchange, and usually puts barriers too low. Spin–orbit coupling is left out, but for the levels of free O, OH and halogen atoms, which are from separate first-order PBE0 runs in our DFT code.", "thermal_terms": "Ideal gases at 1 bar, of rigid rotors with unscaled harmonic vibrations, each in one conformer. The entropy of modes under about 100 cm⁻¹ is damped by Grimme's formula. All the methods share these terms.", "rates": "Transition-state theory from the free reactants over each saddle, with Eckart's tunnelling. That is in series with their meeting, as hard spheres 5 Å across, and with the products' parting, by detailed balance with such a meeting (or for a single product, with its falling apart at kT/h). They're forward rates, in the limit of high pressure, with any complex in a steady state. An error of 10 kJ/mol changes one eightfold at 300 °C. The shared entropies' error can be tenfold too, and isn't in the spread."}, "known_errors": ["Against measurements on small molecules, ωB97M-V missed three of our five marks. Its reaction enthalpies are off by 7 kJ/mol on average (8%) in 27 cases with no transition metal, which passed, and by 20 (24%) in 14 with one, which missed. Its 16 rates of abstraction are off threefold on average, which passed. Its 12 other rates are off twentyfold, and their changes between like cases by 106%, which missed. The worst are its only two of transition metals: Ti(NMe2)4 with NH3 is ten million times too slow, for no known reason, and Fe(CO)4 with H2, which changes spin, 20,000 times too fast. Its 20 activation energies are off by 7 kJ/mol (42%), which missed. In that order CCSD(T), which lacks that Ti case, is off by 6%, 16%, elevenfold, eightfold and 21%. Four more cases have no calculated rate. Nearly all the rates are of silanes and germanes, and none is of Mo, W, Ru, Rh or Ir, nor of an exchange between centres, a silylation, an addition to an oxo or a transfer of O.", "In 47 random cases with a rate, most of them small, a separate search from other random starts gave one over ten times higher in 1 (2%), by 300,000 times, and over ten times lower in 2.", "DFT refines only the potential's lowest saddle for a stage, unless that fails. "], "molecules": {"Ir(EtCp)(chd)": {"spin": "singlet", "reacting_bonds": ["C–H 1.10 Å, order 0.94"], "charges_e": ["Ir +0.15", "C -0.07"], "dipole_D": 1.07, "symmetry_number": 1}, "OH": {"spin": "doublet", "dipole_D": 1.75, "symmetry_number": 1}, "Ir(cyclo[C(CHCH3)CHCHCHCH])(chd)": {"spin": "doublet", "charges_e": ["Ir +0.16"], "dipole_D": 0.8, "symmetry_number": 1}, "H2O": {"spin": "singlet", "reacting_bonds": ["O–H 0.96 Å, order 1.00"], "dipole_D": 2.05, "symmetry_number": 2}}, "reaction_enthalpy_at_298_K_kJ_mol": {"ωB97M-V": -110.8, "PW6B95-D3(BJ)": -119.1, "PBE0-D3(BJ)": -119.1, "r²SCAN-D4": -129.1, "range": "18.3 kJ/mol, 15% of their mean size", "signs": "agree"}, "of_which_zero_point_kJ_mol": -4.6, "reaction_entropy_at_298_K_J_mol_K": 18.5, "ωB97M-V_reaction_free_energy_at_1_bar_kJ_mol": {"100 °C": -117.6, "200 °C": -119.3, "300 °C": -121.0, "400 °C": -122.7}, "paths": [{"whole_spin": "doublet", "tries": 224, "path": "The lowest found. A lower one may exist.", "stages": [{"imaginary_mode_cm-1": "615i", "enthalpy_over_the_free_reactants_at_298_K_kJ_mol": {"ωB97M-V": -14.7, "PW6B95-D3(BJ)": -25.7, "PBE0-D3(BJ)": -30.0, "r²SCAN-D4": -45.8, "range": "31.1 kJ/mol, 107% of their mean size", "signs": "agree"}, "of_which_zero_point_kJ_mol": -2.4, "entropy_at_298_K_J_mol_K": -143.3, "parting": ["C–H 1.18 Å, order 0.74"], "forming": ["O–H 1.42 Å, order 0.29"], "charge_on_the_first_reactants_atoms_e": 0.12, "spin_on_them": 0.32, "structure_Å": "Ir 0.00 0.00 0.00; C 3.54 -1.29 1.20; H 4.62 -1.26 0.99; H 3.37 -1.97 2.05; H 3.03 -1.71 0.32; C 3.01 0.10 1.51; H 3.30 0.81 0.61; H 3.53 0.57 2.36; C 1.52 0.20 1.67; C 0.75 1.41 1.61; H 1.15 2.41 1.43; C -0.62 1.08 1.82; H -1.45 1.79 1.83; C -0.72 -0.34 2.04; H -1.63 -0.89 2.28; C 0.60 -0.87 1.92; H 0.87 -1.92 2.03; C 0.72 -0.56 -1.90; H 1.79 -0.63 -2.12; C 0.01 0.68 -2.00; H 0.49 1.61 -2.32; C -1.36 0.58 -1.52; H -1.87 1.54 -1.39; C -2.25 -0.56 -1.99; H -2.59 -0.37 -3.02; H -3.15 -0.59 -1.36; C -1.48 -1.89 -1.89; H -1.99 -2.59 -1.21; H -1.41 -2.39 -2.87; C -0.08 -1.63 -1.35; H 0.48 -2.53 -1.07; O 3.23 1.56 -0.59; H 2.27 1.38 -0.68"}], "lowest_complexes_found": [{"what": "the reactants' complex", "enthalpy_over_the_free_reactants_at_298_K_kJ_mol": {"signs": "agree"}, "entropy_at_298_K_J_mol_K": -137.9, "parting": ["C–H 1.10 Å, order 0.93"], "forming": ["O–H 3.67 Å, order 0.00"], "other_bonds_between_the_two": ["Ir–O 2.06 Å, order 0.82"], "charge_on_the_first_reactants_atoms_e": 0.28, "spin_on_them": 0.9}]}], "rates": {"°C": [100, 200, 300, 400], "log10_rate_constant_cm3_per_molecule_and_s": {"ωB97M-V": [-11.9, -12.2, -12.3, -12.4], "PW6B95-D3(BJ)": [-10.4, -11.0, -11.3, -11.6], "PBE0-D3(BJ)": [-9.9, -10.5, -10.9, -11.2], "r²SCAN-D4": [-9.3, -9.3, -9.7, -10.1], "range": [2.6, 2.9, 2.6, 2.3]}, "ωB97M-V_log10_chance_per_collision": [-2.6, -3.0, -3.2, -3.3], "ωB97M-V_limited_at_300_°C_by": "a saddle", "ωB97M-V_tunnelling_factor_at_the_highest_saddle": [1.0, 1.0, 1.0, 1.0]}, "doubts": ["Some of these results are doubtful; see the notes after them."], "notes_on_the_results": {"doubts": ["Its highest saddle lies below the free reactants in electronic energy, where transition-state theory overstates the rate. No barrier was sought on the way into the complex before it."]}, "run_times": ["search over shapes, conformers and spins, with the learned potential OrbMol-v2, 2 runs (30 to 31 atoms): 168 to 228 s each on 16 vCPUs (AMD EPYC).", "ωB97X-D3(BJ) relaxations and vibrations, and single points in four functionals, in PySCF, 2 runs (30 to 31 atoms): 3,992 to 7,971 s each on 16 vCPUs (AMD EPYC).", "search over shapes, conformers and spins, with the learned potential OrbMol-v2, 2 runs (2 to 3 atoms): 9 to 13 s each on 4 vCPUs (Intel Xeon).", "ωB97X-D3(BJ) relaxations and vibrations, and single points in four functionals, in PySCF, 2 runs (2 to 3 atoms): 7 to 18 s each on 4 vCPUs (AMD EPYC).", "search for a reaction's path, with the learned potential OrbMol-v2, 2 runs (33 atoms): 864 to 2,696 s each on 16 vCPUs (AMD EPYC, Intel Xeon).", "ωB97X-D3(BJ) saddle search and vibrations, and single points in four functionals, in PySCF (33 atoms): 6,164 s on 16 vCPUs (Intel Xeon).", "ωB97X-D3(BJ) relaxation of a complex, its vibrations, and single points in four functionals, in PySCF (33 atoms): 8,720 s on 16 vCPUs (Intel Xeon)."]}